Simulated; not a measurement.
{"material": "P31c Si₃N₄(10-10) on F-43m InSb(110)", "family": "junctions of semiconductors and insulators", "design": {"substrate": "InSb", "film": "Si3N4 P31c", "fit": 1}, "method": "One abrupt interface between two stoichiometric slabs in vacuum, at 0 K, with the film strained to the substrate. Indices are on the axes of each space group's standard setting. Each crystal was relaxed beforehand in r²SCAN+rVV10 in VASP. The learned potential PET-MAD ranked its faces and endings, and with D3 chose the arrangement, and but for magnetic metals and some other magnets set the film's thinning and inner displacements and each slab's far face, which DFT holds as they are. r²SCAN+rVV10 in our DFT code (PAW, 480 eV, dipole correction) relaxed up to 6 Å on each side of the interface, and the same atoms of each slab alone, for up to three pairs of endings. The values are those of the pair with the highest work of separation less the cost of its two cuts, which is the potential's less what the bare slabs gain in DFT. Band edges are those of the unstrained bulk crystals in HSE06, plus any spin–orbit shift from r²SCAN in VASP, lined up by the atoms' potentials in each slab's middle, and followed to the interface along any field there.", "check_against_measurements": {"summary": "The valence offsets were compared with published measurements on 103 pairs, whatever face was measured, and the conduction offsets on 40, many of them derived from measured gaps. They were 0.91 and 0.93 eV off (root mean square). Half of the valence offsets were within 0.38 eV, but 19 missed by over 1 eV, and the worst by 3.9 eV. Sorted afterwards, those with a face that is said to be made neutral by a partly filled plane, or with a warning of a field, did no better than predicting no change, and those with a gap of over 6 eV were about 1.2 eV off. The work and the dipole are unchecked. About a fifth of the library was added after this comparison: most of its magnets, ordered alloys and semimetals, every crystal of over 24 atoms, and those with Pr, Nd or a noble gas.", "properties": {"valence offset": {"bar": "missed, with a mean error in a change of 0.92 eV, against a bar of 0.35 and 1.76 for predicting no change", "least_change_taken_as_resolved": "0.95 eV"}, "conduction offset": {"bar": "missed, with a mean error in a change of 0.70 eV, against a bar of 0.35 and 1.42 for predicting no change", "least_change_taken_as_resolved": "0.95 eV"}}}, "known_limit": "Our DFT code often warns that a k-mesh, which is shifted off Γ, lacks the crystal's symmetry. For 107 bulk crystals with that warning, the HSE06 gaps were within 0.1 eV of VASP's. Its effect on the slabs is untested.", "warnings": ["Only those faces of Si₃N₄ that have small cells were tried, so it may have one of lower energy.", "Nothing tests how far the two crystals would react in time, or whether this interface could be grown. Other faces, endings or oxygen contents can give very different values."], "caution": "Some of these results are doubtful; see the notes after them.", "substrate": {"formula": "InSb", "space_group": "F-43m", "lattice_lengths_A": [6.528, 6.528, 6.528], "face": "(110)", "cells_in_the_ending": 1, "outer_planes_before_relaxing": "InSb, InSb at 2.3 Å", "on_the_relaxed_bare_face": "each element's outermost atom lies at a depth of 0.0 Å for Sb and 0.8 Å for In", "hse06_gap_eV": 0.09, "r2scan_rvv10_gap_without_spin_orbit_coupling_eV": 0.09, "spin_orbit_coupling_included": true, "bare_ionisation_energy_eV": 4.59, "bare_electron_affinity_eV": 4.5}, "film": {"formula": "Si3N4", "space_group": "P31c", "lattice_lengths_A": [7.744, 7.744, 5.614], "face": "(10-10)", "cells_in_the_ending": 1, "outer_planes_before_relaxing": "Si, SiN at 0.7 Å, N₄ at 1.2 Å, Si at 1.7 Å (the cut goes through a plane of Si₂, and leaves it partly filled, with Si)", "on_the_relaxed_bare_face": "each element's outermost atom lies at a depth of 0.0 Å for Si and 0.2 Å for N", "note": "The lattice lengths are the unstrained crystal's, and the bare levels the strained film's.", "hse06_gap_eV": 6.14, "r2scan_rvv10_gap_without_spin_orbit_coupling_eV": 5.31, "spin_orbit_coupling_included": false, "bare_ionisation_energy_eV": 6.76, "bare_electron_affinity_eV": 0.62}, "fit": "2 cells of Si₃N₄(10-10) on 3 of InSb(110), with [1-210] along [1-1-2], in 90.4 Å² and 228 atoms; the film is strained by +3.2% and +0.7% in the plane and −1.3% along its normal", "values": {"valence_offset_eV": -1.79, "conduction_offset_eV": 4.26, "work_of_separation_J_per_m2": 0.95, "shortest_distance_across_A": 2.12, "interface_dipole_eV": 0.38, "alignment": "straddling (type I), with the lower conduction edge in InSb and the higher valence edge in InSb"}, "standard_errors": {}, "definitions": {"valence_offset_eV": "The film's valence edge less the substrate's.", "conduction_offset_eV": "The film's conduction edge less the substrate's.", "work_of_separation_J_per_m2": "The energy to part the interface into two relaxed slabs, with the film still strained.", "shortest_distance_across_A": "The shortest distance between an atom of the substrate and one of the film.", "interface_dipole_eV": "How far joining raises the film's levels against the substrate's, from where a common vacuum level puts them."}, "search": ["the learned potential PET-MAD, with D3's dispersion, relaxed 64 placings of 2 pairs of endings, and has a work of separation of 0.95 J/m² for this one", "InSb ends, before relaxing and in one cell of its face, in InSb, InSb at 2.3 Å", "Si₃N₄ ends, before relaxing and in one cell of its face, in Si, SiN at 0.7 Å, N₄ at 1.2 Å, Si at 1.7 Å (the cut goes through a plane of Si₂, and leaves it partly filled, with Si)"], "other_endings": ["in the same DFT with Si₃N₄ ending in N₂, Si₂N at 0.5 Å, Si at 1.1 Å, Si at 1.7 Å (the cut goes through a plane of N₄, and leaves it partly filled, with N₂), which ranks 0.11 J/m² behind: valence offset −1.81 eV, conduction offset +4.24 eV, dipole +3.02 eV and work of separation 1.37 J/m², with a bare ionisation energy of 9.42 eV for Si₃N₄ and N–In nearest across (its joined cell's furthest atom, of In, moved 1.75 Å; less sure, for states deep in a bare slab's gap and a rearranged joined cell)"], "bonding": "shortest distance across 2.12 Å (N–In, the film's atom first); contacts within 1.17 times their covalent radii and 0.7 Å of both atoms' shortest: N–In 2.2 per nm² at 2.12 Å, N–Sb 1.1 per nm² at 2.18 Å, Si–Sb 2.2 per nm² at 2.52–2.57 Å, Si–In 1.1 per nm² at 2.59 Å", "structure": {"cell_A": [[4.616, 6.528, 0.0], [-9.231, 6.528, 0.0], [0.0, 0.0, 56.0]], "symbols": "In Sb In Sb In Sb In Sb In Sb In Sb In Sb In Sb In Sb In Sb In Sb In Sb In Sb In Sb In Sb In Sb In Sb In Sb In Sb In Sb In Sb In Sb In Sb In Sb In Sb In Sb In Sb In Sb In Sb In Sb Si Si N N N N N Si Si Si Si N N N N N N Si Si Si Si N N N N N Si Si Si Si N N N N N Si Si Si Si N N N N N N Si Si Si Si N N N N N Si Si Si Si N N N N N Si Si Si Si N N N N N N Si Si Si Si N N N N N Si Si Si Si N N N N N Si Si Si Si N N N N N N Si Si Si Si N N N N N Si Si Si Si N N N N N Si Si Si Si N N N N N N Si Si Si Si N N N N N Si Si Si Si N N N N N Si Si Si Si N N N N N N Si Si Si Si N N N N N Si Si", "substrate_atoms": 60, "positions_from_the_learned_potential_A": [[-2.31, 10.26, 7.96], [-4.62, 11.63, 7.15], [-4.61, 6.47, 9.65], [-2.3, 8.11, 9.74], [-2.31, 9.79, 12.01], [-4.62, 11.42, 12.01], [-4.62, 6.53, 14.32], [-2.31, 8.16, 14.32], [-2.31, 9.79, 16.63], [-4.62, 11.42, 16.63], [-4.62, 6.53, 18.94], [-2.31, 8.16, 18.94], [-2.31, 9.79, 21.25], [-4.62, 11.42, 21.25], [-4.62, 6.53, 23.55], [-2.31, 8.16, 23.55], [-2.36, 10.03, 25.58], [-4.62, 11.62, 25.89], [-3.85, 6.33, 29.31], [-2.36, 8.11, 27.68], [2.3, 3.73, 7.96], [0.0, 5.1, 7.15], [-4.61, 13.0, 9.65], [-6.92, 8.11, 9.74], [2.31, 3.26, 12.01], [-0.0, 4.9, 12.01], [0.0, 0.0, 14.32], [-6.92, 8.16, 14.32], [-6.92, 9.79, 16.63], [-0.0, 4.9, 16.63], [0.0, 0.0, 18.94], [-6.92, 8.16, 18.94], [2.31, 3.26, 21.25], [-0.0, 4.9, 21.25], [0.0, 0.0, 23.55], [-6.92, 8.16, 23.55], [-6.81, 9.74, 26.08], [-0.09, 4.5, 25.59], [-7.45, 6.37, 27.81], [-6.16, 8.9, 28.88], [-2.31, 3.73, 7.96], [-4.62, 5.1, 7.15], [0.01, 6.47, 9.65], [2.31, 8.11, 9.74], [-2.31, 3.26, 12.01], [-4.62, 4.9, 12.01], [0.0, 6.53, 14.32], [-2.31, 1.63, 14.32], [-2.31, 3.26, 16.63], [-4.62, 4.9, 16.63], [0.0, 6.53, 18.94], [2.31, 8.16, 18.94], [-2.31, 3.26, 21.25], [-4.62, 4.9, 21.25], [0.0, 6.53, 23.55], [-2.31, 1.63, 23.55], [-2.64, 3.28, 25.88], [-4.78, 5.16, 26.14], [-0.01, 6.71, 27.16], [2.53, 7.68, 27.62], [-0.89, 9.69, 48.85], [0.59, 6.68, 48.23], [2.2, 7.13, 48.72], [-0.32, 8.22, 48.41], [0.03, 5.22, 48.59], [-0.04, 1.3, 48.41], [-2.02, 3.48, 48.04], [-1.6, 1.9, 47.81], [-3.35, 4.26, 47.3], [-0.39, 8.34, 46.59], [-0.87, 4.65, 47.33], [-2.35, 5.52, 46.64], [0.44, 6.89, 46.44], [-1.74, 1.5, 46.14], [-4.1, 3.2, 46.13], [2.58, 5.15, 46.14], [-0.02, 3.75, 46.02], [-2.88, 6.9, 45.73], [1.92, 6.69, 45.62], [-0.97, 2.62, 45.08], [-3.9, 3.44, 44.45], [0.14, 1.76, 44.07], [-2.2, 3.34, 44.09], [-2.48, 6.92, 43.99], [1.92, 6.57, 43.91], [-0.09, 8.65, 43.61], [-1.81, 8.42, 43.36], [-3.54, 5.97, 42.98], [1.07, 7.61, 42.8], [-1.81, 3.52, 42.42], [-0.09, 3.75, 42.17], [-2.69, 4.93, 41.87], [-2.49, 2.03, 41.78], [2.4, 4.96, 41.68], [0.14, 6.66, 41.66], [0.69, 5.05, 41.28], [-1.0, 7.53, 40.67], [-2.76, 5.06, 40.14], [1.73, 8.57, 40.1], [-0.01, 8.77, 39.89], [-2.08, 3.53, 39.6], [0.51, 4.78, 39.58], [-1.8, 6.41, 39.58], [0.23, 1.9, 39.56], [2.3, 7.13, 39.27], [-0.58, 10.2, 39.05], [-0.45, 3.42, 39.02], [1.31, 5.89, 38.49], [-1.61, 6.68, 37.88], [2.45, 5.02, 37.5], [0.09, 6.59, 37.48], [-4.79, 3.66, 37.37], [-0.39, 3.3, 37.29], [-2.4, 5.39, 36.99], [-4.12, 5.15, 36.74], [-1.23, 9.24, 36.36], [-1.23, 4.34, 36.17], [0.5, 6.78, 35.8], [2.22, 7.02, 35.54], [-0.37, 8.2, 35.26], [-0.18, 5.29, 35.14], [0.1, 1.72, 35.07], [-2.17, 3.41, 35.05], [-1.61, 1.81, 34.68], [-3.31, 4.28, 34.04], [-0.45, 8.33, 33.53], [-0.56, 5.28, 33.43], [-2.32, 5.49, 33.21], [0.24, 6.8, 33.01], [-1.82, 1.56, 33.01], [-4.12, 3.17, 32.96], [2.69, 5.22, 32.66], [-0.07, 3.9, 32.48], [-2.88, 6.94, 32.36], [1.86, 6.74, 32.47], [-1.08, 2.62, 31.83], [-3.93, 3.48, 31.25], [0.3, 1.84, 31.15], [-2.34, 2.98, 30.73], [-2.42, 7.07, 30.72], [1.97, 6.63, 30.73], [-0.03, 8.71, 30.32], [-1.73, 8.52, 30.12], [1.57, 8.09, 29.9], [3.73, 6.43, 48.85], [-4.03, 9.94, 48.23], [-2.41, 10.39, 48.72], [-4.93, 11.49, 48.41], [-4.59, 8.48, 48.59], [-4.66, 4.56, 48.41], [-6.64, 6.75, 48.04], [-6.22, 5.17, 47.81], [-7.96, 7.52, 47.3], [-5.0, 11.61, 46.59], [-5.49, 7.91, 47.33], [-6.97, 8.78, 46.64], [-4.18, 10.15, 46.44], [-6.35, 4.76, 46.14], [-8.72, 6.46, 46.13], [-2.03, 8.41, 46.14], [-4.64, 7.02, 46.02], [1.74, 3.64, 45.73], [-2.7, 9.95, 45.62], [-5.59, 5.88, 45.08], [-8.51, 6.71, 44.45], [-4.47, 5.02, 44.07], [-6.81, 6.6, 44.09], [2.13, 3.66, 43.99], [-2.7, 9.83, 43.91], [-4.71, 11.91, 43.61], [2.8, 5.15, 43.36], [1.07, 2.71, 42.98], [-3.54, 10.87, 42.8], [-6.42, 6.78, 42.42], [-4.7, 7.02, 42.17], [-7.31, 8.2, 41.87], [-7.1, 5.3, 41.78], [-2.22, 8.23, 41.68], [-4.47, 9.92, 41.66], [-3.92, 8.32, 41.28], [-5.62, 10.79, 40.67], [-7.37, 8.32, 40.14], [-2.89, 11.83, 40.1], [-4.63, 12.03, 39.89], [-6.7, 6.79, 39.6], [-4.1, 8.04, 39.58], [-6.41, 9.68, 39.58], [-4.39, 5.16, 39.56], [-2.32, 10.4, 39.27], [4.04, 6.94, 39.05], [-5.07, 6.69, 39.02], [-3.31, 9.16, 38.49], [-6.23, 9.95, 37.88], [-2.16, 8.29, 37.5], [-4.52, 9.86, 37.48], [-0.18, 0.4, 37.37], [-5.0, 6.57, 37.29], [-7.01, 8.65, 36.99], [0.5, 1.89, 36.74], [3.38, 5.97, 36.36], [-5.85, 7.61, 36.17], [-4.12, 10.04, 35.8], [-2.39, 10.28, 35.54], [-5.05, 11.43, 35.25], [-4.84, 8.58, 35.14], [-4.51, 4.98, 35.06], [-6.78, 6.65, 35.08], [-6.22, 5.06, 34.68], [-7.92, 7.5, 34.09], [-5.06, 11.55, 33.52], [-5.23, 8.56, 33.43], [-6.97, 8.66, 33.13], [-4.38, 10.04, 32.97], [-6.38, 4.76, 33.02], [-8.71, 6.38, 33.06], [-2.09, 8.41, 32.99], [-4.64, 7.14, 32.59], [1.39, 3.03, 31.88], [-2.72, 9.94, 32.46], [-5.62, 5.85, 31.86], [-8.51, 6.75, 31.4], [-4.51, 5.01, 30.86], [-6.94, 6.29, 30.86], [2.31, 3.61, 30.51], [-2.59, 9.93, 30.71], [-4.67, 12.03, 30.45], [2.94, 5.16, 30.87], [-3.06, 11.43, 29.95]], "relaxed_positions_A": [[-2.31, 10.26, 7.96], [-4.62, 11.63, 7.15], [-4.61, 6.47, 9.65], [-2.3, 8.11, 9.74], [-2.31, 9.79, 12.01], [-4.62, 11.42, 12.01], [-4.62, 6.53, 14.32], [-2.31, 8.16, 14.32], [-2.31, 9.79, 16.63], [-4.62, 11.42, 16.63], [-4.62, 6.53, 18.94], [-2.31, 8.16, 18.94], [-2.31, 9.79, 21.25], [-4.62, 11.42, 21.25], [-4.62, 6.53, 23.55], [-2.31, 8.16, 23.55], [-2.39, 10.05, 25.54], [-4.65, 11.64, 25.92], [-3.78, 6.24, 29.32], [-2.39, 8.11, 27.67], [2.3, 3.73, 7.96], [0.0, 5.1, 7.15], [-4.61, 13.0, 9.65], [-6.92, 8.11, 9.74], [2.31, 3.26, 12.01], [0.0, 4.9, 12.01], [0.0, 0.0, 14.32], [-6.92, 8.16, 14.32], [-6.92, 9.79, 16.63], [0.0, 4.9, 16.63], [0.0, 0.0, 18.94], [-6.92, 8.16, 18.94], [2.31, 3.26, 21.25], [0.0, 4.9, 21.25], [0.0, 0.0, 23.55], [-6.92, 8.16, 23.55], [-6.85, 9.72, 26.11], [-0.13, 4.49, 25.58], [-7.3, 6.25, 27.8], [-6.1, 8.9, 28.9], [-2.31, 3.73, 7.96], [-4.62, 5.1, 7.15], [0.01, 6.47, 9.65], [2.31, 8.11, 9.74], [-2.31, 3.26, 12.01], [-4.62, 4.9, 12.01], [0.0, 6.53, 14.32], [-2.31, 1.63, 14.32], [-2.31, 3.26, 16.63], [-4.62, 4.9, 16.63], [0.0, 6.53, 18.94], [2.31, 8.16, 18.94], [-2.31, 3.26, 21.25], [-4.62, 4.9, 21.25], [0.0, 6.53, 23.55], [-2.31, 1.63, 23.55], [-2.68, 3.24, 25.89], [-4.79, 5.17, 26.15], [-0.04, 6.69, 27.18], [2.52, 7.65, 27.63], [-0.88, 9.69, 48.88], [0.6, 6.68, 48.26], [2.22, 7.12, 48.75], [-0.3, 8.22, 48.44], [0.04, 5.21, 48.61], [-0.03, 1.3, 48.44], [-2.01, 3.48, 48.07], [-1.59, 1.9, 47.83], [-3.34, 4.26, 47.32], [-0.38, 8.34, 46.61], [-0.86, 4.65, 47.36], [-2.34, 5.51, 46.67], [0.45, 6.88, 46.46], [-1.73, 1.5, 46.16], [-4.09, 3.19, 46.16], [2.6, 5.15, 46.16], [-0.01, 3.75, 46.04], [-2.87, 6.9, 45.75], [1.93, 6.68, 45.64], [-0.96, 2.62, 45.11], [-3.89, 3.44, 44.48], [0.15, 1.75, 44.09], [-2.19, 3.34, 44.12], [-2.47, 6.92, 44.02], [1.93, 6.56, 43.93], [-0.08, 8.65, 43.64], [-1.8, 8.41, 43.39], [-3.53, 5.97, 43.01], [1.08, 7.61, 42.82], [-1.8, 3.51, 42.44], [-0.08, 3.75, 42.19], [-2.68, 4.93, 41.89], [-2.48, 2.03, 41.81], [2.41, 4.96, 41.7], [0.16, 6.66, 41.69], [0.7, 5.05, 41.3], [-0.99, 7.53, 40.7], [-2.75, 5.06, 40.16], [1.74, 8.56, 40.12], [-0.0, 8.77, 39.91], [-2.07, 3.53, 39.63], [0.52, 4.77, 39.6], [-1.79, 6.41, 39.61], [0.24, 1.9, 39.59], [2.31, 7.13, 39.29], [-0.57, 10.2, 39.08], [-0.44, 3.42, 39.04], [1.32, 5.89, 38.51], [-1.6, 6.68, 37.9], [2.46, 5.02, 37.53], [0.1, 6.59, 37.51], [-4.78, 3.66, 37.39], [-0.38, 3.3, 37.31], [-2.39, 5.38, 37.02], [-4.11, 5.15, 36.76], [-1.22, 9.23, 36.39], [-1.22, 4.34, 36.2], [0.51, 6.78, 35.82], [2.23, 7.01, 35.57], [-0.36, 8.2, 35.28], [-0.18, 5.3, 35.16], [0.11, 1.72, 35.09], [-2.15, 3.4, 35.07], [-1.59, 1.8, 34.7], [-3.3, 4.27, 34.06], [-0.43, 8.32, 33.55], [-0.55, 5.28, 33.45], [-2.31, 5.48, 33.22], [0.25, 6.79, 33.03], [-1.81, 1.56, 33.03], [-4.11, 3.16, 32.98], [2.7, 5.21, 32.66], [-0.06, 3.9, 32.5], [-2.87, 6.94, 32.39], [1.87, 6.74, 32.49], [-1.08, 2.62, 31.84], [-3.93, 3.46, 31.27], [0.31, 1.84, 31.16], [-2.34, 2.97, 30.74], [-2.42, 7.06, 30.73], [1.99, 6.63, 30.75], [-0.04, 8.7, 30.32], [-1.74, 8.51, 30.13], [1.57, 8.09, 29.92], [3.74, 6.42, 48.88], [-4.02, 9.94, 48.26], [-2.4, 10.39, 48.75], [-4.92, 11.49, 48.44], [-4.57, 8.48, 48.61], [-4.65, 4.56, 48.44], [-6.63, 6.74, 48.07], [-6.2, 5.17, 47.83], [-7.95, 7.52, 47.32], [-4.99, 11.61, 46.61], [-5.48, 7.91, 47.36], [-6.96, 8.78, 46.67], [-4.17, 10.15, 46.46], [-6.34, 4.76, 46.16], [-8.71, 6.46, 46.16], [-2.02, 8.41, 46.16], [-4.63, 7.01, 46.04], [1.75, 3.64, 45.75], [-2.69, 9.95, 45.64], [-5.58, 5.88, 45.11], [-8.5, 6.7, 44.48], [-4.46, 5.02, 44.09], [-6.8, 6.6, 44.12], [2.14, 3.66, 44.02], [-2.69, 9.83, 43.93], [-4.69, 11.91, 43.64], [2.81, 5.15, 43.39], [1.08, 2.71, 43.01], [-3.53, 10.87, 42.82], [-6.41, 6.78, 42.44], [-4.69, 7.01, 42.19], [-7.3, 8.19, 41.89], [-7.09, 5.29, 41.81], [-2.21, 8.23, 41.7], [-4.46, 9.92, 41.69], [-3.91, 8.32, 41.3], [-5.61, 10.79, 40.7], [-7.36, 8.32, 40.16], [-2.88, 11.83, 40.12], [-4.62, 12.03, 39.91], [-6.69, 6.79, 39.63], [-4.09, 8.04, 39.6], [-6.4, 9.68, 39.61], [-4.38, 5.16, 39.59], [-2.31, 10.4, 39.29], [4.05, 6.93, 39.08], [-5.06, 6.69, 39.04], [-3.3, 9.16, 38.51], [-6.22, 9.94, 37.9], [-2.15, 8.28, 37.53], [-4.51, 9.85, 37.51], [-0.16, 0.39, 37.39], [-4.99, 6.56, 37.31], [-7.0, 8.65, 37.02], [0.51, 1.89, 36.76], [3.39, 5.97, 36.39], [-5.84, 7.61, 36.2], [-4.11, 10.04, 35.82], [-2.38, 10.28, 35.57], [-5.04, 11.43, 35.26], [-4.83, 8.58, 35.16], [-4.5, 4.97, 35.09], [-6.77, 6.65, 35.1], [-6.2, 5.05, 34.7], [-7.91, 7.5, 34.1], [-5.04, 11.55, 33.53], [-5.22, 8.56, 33.45], [-6.96, 8.65, 33.14], [-4.37, 10.03, 32.98], [-6.38, 4.76, 33.04], [-8.7, 6.38, 33.08], [-2.07, 8.4, 33.0], [-4.63, 7.13, 32.61], [1.4, 3.03, 31.89], [-2.71, 9.94, 32.48], [-5.61, 5.85, 31.89], [-8.5, 6.76, 31.41], [-4.51, 5.0, 30.88], [-6.93, 6.29, 30.88], [2.35, 3.6, 30.52], [-2.57, 9.94, 30.73], [-4.65, 12.03, 30.45], [2.96, 5.16, 30.88], [-3.03, 11.43, 29.98]], "largest_force_eV_per_A": 0.06}, "notes_on_the_results": {"warnings": ["r²SCAN inverts InSb's bands, at least with spin–orbit coupling, so its shifts are those of its p and s levels at Γ, which were told apart once beforehand. Its edges are less sure for that.", "Alone, the slab of Si₃N₄ has states deep in its gap, as a face that isn't fully reconstructed does. Its bare levels, the dipole and the work may therefore be far from a real surface's, and so may the line-up where the crystals hardly bond.", "The joined cell has rearranged, moving an atom of In in InSb by 2.0 Å, and another search could end elsewhere."]}, "run_times": ["structure search with the learned potential PET-MAD and D3 (228 atoms): 902 s on 16 vCPUs (Intel Xeon).", "r²SCAN+rVV10 potentials and edges of a bulk crystal in our DFT code, 2 runs (2 to 28 atoms): 5 to 8 s each on 16 vCPUs (AMD EPYC).", "HSE06 band edges of a bulk crystal in our DFT code, 2 runs (2 to 28 atoms): 6 to 12 s each on 16 vCPUs (AMD EPYC).", "r²SCAN+rVV10 relaxation of a slab in our DFT code, 5 runs (60 to 228 atoms): 63 to 1,296 s each on 16 vCPUs (AMD EPYC, Intel Xeon).", "r²SCAN+rVV10 single point of a slab in our DFT code, 5 runs (60 to 228 atoms): 32 to 324 s each on 16 vCPUs (AMD EPYC, Intel Xeon)."]}